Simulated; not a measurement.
{"series": "The 180° wall on (010), with the tetragonal pattern kept and the polar layers in register, moving so that each oxygen stays within its own tetrahedron of cations, in bulk ZrO₂ that is strained across its polar axis", "what_changes": "the strain along a", "about": "These values are gathered from the members' own records, and the series may have further members that aren't given here. A pair of members is compared in the methods that have both. The methods disagree on it if two put it in opposite orders, each by more than any stated margin, and it's otherwise too close to tell if one is within that margin. Signs are counted likewise. A percentage is null where the mean size is within the margin. Agreement between methods doesn't show that they're right.", "quantities": [{"quantity": "the wall's energy, in mJ/m²", "methods_and_checks": ["Plane-wave PAW DFT at 0 K in the DFT code. r²SCAN+rVV10, r²SCAN and PBEsol each have their own structures, and the LDA and HSE06 are single points on the first's, scaled to their own lattices. No directly measured wall energy was found to check these against."], "members": [{"member": "−1.5%", "note": "In PBEsol: The cell's two walls aren't alike, so the energy rests on their mean, while the step is one's.", "r²SCAN+rVV10": 287.0, "r²SCAN": 278.7, "PBEsol": 301.1, "LDA": 255.9, "HSE06": 274.1}, {"member": "0%", "note": "In r²SCAN: The cell's two walls aren't alike, so the energy rests on their mean, while the step is one's.", "r²SCAN+rVV10": 309.4, "r²SCAN": 296.0, "PBEsol": 297.8, "LDA": 308.1, "HSE06": 289.5}, {"member": "+1.5%", "r²SCAN+rVV10": 303.5, "r²SCAN": 270.3, "PBEsol": 296.8, "LDA": 348.3, "HSE06": 261.5}, {"member": "+3%", "r²SCAN+rVV10": 268.7, "r²SCAN": 234.3, "PBEsol": 265.5, "LDA": 324.9, "HSE06": 224.0}], "agreement": {"margin": 2.0, "all methods": {"on_each_member's_sign": {"agree": 4, "disagree": 0}, "on_each_pair's_order": {"agree": 1, "disagree": 5}}, "r²SCAN against r²SCAN+rVV10": {"on_each_member's_sign": {"agree": 4, "disagree": 0}, "on_each_pair's_order": {"agree": 5, "disagree": 1}, "mean_difference": -22.3, "mean_absolute_difference_as_percent_of_the_mean_size": 7.6, "mean_absolute_difference_in_changes_between_members_as_percent_of_their_mean_size": 70.8}, "PBEsol against r²SCAN+rVV10": {"on_each_member's_sign": {"agree": 4, "disagree": 0}, "on_each_pair's_order": {"agree": 3, "disagree": 2, "too_close_to_tell": 1}, "mean_difference": -1.85, "mean_absolute_difference_as_percent_of_the_mean_size": 3.0, "mean_absolute_difference_in_changes_between_members_as_percent_of_their_mean_size": 58.2}, "LDA against r²SCAN+rVV10": {"on_each_member's_sign": {"agree": 4, "disagree": 0}, "on_each_pair's_order": {"agree": 3, "disagree": 3}, "mean_difference": 17.2, "mean_absolute_difference_as_percent_of_the_mean_size": 11.4, "mean_absolute_difference_in_changes_between_members_as_percent_of_their_mean_size": 222.2}, "HSE06 against r²SCAN+rVV10": {"on_each_member's_sign": {"agree": 4, "disagree": 0}, "on_each_pair's_order": {"agree": 5, "disagree": 1}, "mean_difference": -29.9, "mean_absolute_difference_as_percent_of_the_mean_size": 10.2, "mean_absolute_difference_in_changes_between_members_as_percent_of_their_mean_size": 84.8}}}, {"quantity": "the barrier to one step of the whole wall, in mJ/m²", "methods_and_checks": ["Plane-wave PAW DFT at 0 K in the DFT code. r²SCAN+rVV10, r²SCAN and PBEsol each have their own structures, and the LDA and HSE06 are single points on the first's, scaled to their own lattices. These barriers are for a periodic cell, and none has been checked against a measurement. In AlN eight defects' effects on one changed by 100% of their mean size, on average, in a cell of twice the area."], "members": [{"member": "−1.5%", "note": "In PBEsol: The cell's two walls aren't alike, so the energy rests on their mean, while the step is one's. The LDA's value may leave out a well halfway through the step.", "r²SCAN+rVV10": 34.1, "r²SCAN": 38.6, "PBEsol": 35.5, "LDA": 20.7, "HSE06": 38.3}, {"member": "0%", "note": "In r²SCAN: The cell's two walls aren't alike, so the energy rests on their mean, while the step is one's. The LDA's value may leave out a well halfway through the step.", "r²SCAN+rVV10": 28.8, "r²SCAN": 18.9, "PBEsol": 30.1, "LDA": 53.9, "HSE06": 12.1}, {"member": "+1.5%", "note": "The LDA's value may leave out a well halfway through the step.", "r²SCAN+rVV10": 19.1, "r²SCAN": 21.0, "PBEsol": 20.9, "LDA": 15.2, "HSE06": 22.2}, {"member": "+3%", "note": "The LDA's value may leave out a well halfway through the step.", "r²SCAN+rVV10": 31.8, "r²SCAN": 34.2, "PBEsol": 35.9, "LDA": 32.1, "HSE06": 40.4}], "agreement": {"margin": 2.0, "all methods": {"on_each_member's_sign": {"agree": 4, "disagree": 0}, "on_each_pair's_order": {"agree": 2, "disagree": 4}}, "r²SCAN against r²SCAN+rVV10": {"on_each_member's_sign": {"agree": 4, "disagree": 0}, "on_each_pair's_order": {"agree": 5, "disagree": 1}, "mean_difference": -0.275, "mean_absolute_difference_as_percent_of_the_mean_size": 16.4, "mean_absolute_difference_in_changes_between_members_as_percent_of_their_mean_size": 91.0}, "PBEsol against r²SCAN+rVV10": {"on_each_member's_sign": {"agree": 4, "disagree": 0}, "on_each_pair's_order": {"agree": 5, "disagree": 0, "too_close_to_tell": 1}, "mean_difference": 2.15, "mean_absolute_difference_as_percent_of_the_mean_size": 7.6, "mean_absolute_difference_in_changes_between_members_as_percent_of_their_mean_size": 18.3}, "LDA against r²SCAN+rVV10": {"on_each_member's_sign": {"agree": 4, "disagree": 0}, "on_each_pair's_order": {"agree": 3, "disagree": 3}, "mean_difference": 2.02, "mean_absolute_difference_as_percent_of_the_mean_size": 37.5, "mean_absolute_difference_in_changes_between_members_as_percent_of_their_mean_size": 249.4}, "HSE06 against r²SCAN+rVV10": {"on_each_member's_sign": {"agree": 4, "disagree": 0}, "on_each_pair's_order": {"agree": 4, "disagree": 2}, "mean_difference": -0.2, "mean_absolute_difference_as_percent_of_the_mean_size": 28.6, "mean_absolute_difference_in_changes_between_members_as_percent_of_their_mean_size": 160.4}}}]}